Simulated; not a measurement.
{"reaction": "TaBr3F2 + HF → TaBr2F3 + HBr", "what": "Protolysis in the gas: the F of HF takes the place of Br on Ta, and that leaves with its H.", "about": "One reaction of two uncharged molecules in the gas. The first is a precursor for atomic layer or chemical vapour deposition, a fragment of one or the product of its earlier exchanges, and the other a co-reactant, etchant, by-product or radical that it may meet. Such reactions run where doses overlap, and are only analogues of those on a surface. The reaction was listed by rule, so the same pair may react faster in another way, and its molecules may never have been made. Each is taken as a monomer, though some, such as BH3 and many of Al's, dimerise. Formulas show which atoms are joined, and no multiple bonds.", "method": {"program": "PySCF 2.15.1, in Gaussian basis sets with density fitting. Elements beyond Kr have scalar-relativistic core potentials, and lighter ones no relativity.", "search": "The learned potential OrbMol-v2 searched each molecule's shapes, conformers and spins. It sought the path from random guesses with the bonds half made, and by drawing the free molecules together, and followed each saddle down on both sides. Isomers of one complex are taken to interconvert freely.", "structures": "The lowest few forms of each molecule and the lowest path's saddles were relaxed in ωB97X-D3(BJ), in def2-TZVP with def2-SVP on C and H. So were that path's intermediates, and the reactants' complex and the deepest one where the potential binds them by over 34 kJ/mol, in one whole spin. That functional also gave the harmonic vibrations (by finite differences), the dipoles, the Mayer bond orders and the Hirshfeld charges, whose free atoms are spherical, spin-restricted Hartree–Fock ones.", "energies": "Single points on those structures in def2-TZVPD, with no counterpoise correction. ωB97M-V is the main method, and each molecule has the spin that is lowest in it. Open shells are unrestricted, and so is a singlet saddle, pair's complex or molecule with a partly filled d shell, where ωB97X-D3(BJ) finds that lower. Those states were tested for stability only in that functional, from which the others start. The d⁰ molecules of Cr, Ru and Os were tested too, unless a doubt says otherwise, but are taken as open shells only where all four functionals prefer that by 8 kJ/mol or more, since exact exchange favours it. Other singlet molecules are restricted and untested. r²SCAN has no exact exchange, and usually puts barriers too low. Spin–orbit coupling is left out, but for the levels of free O, OH and halogen atoms, which are from separate first-order PBE0 runs in our DFT code.", "CCSD(T)": "On restricted Hartree–Fock orbitals with a frozen core, in def2-TZVPP, plus MP2's change on going to def2-QZVPP. It isn't extrapolated to a complete basis. Transition metals' outer s and p shells, and the d shells of Ga to Br and In to I, are correlated in these valence bases with no counterpoise correction, which overbinds their saddles and complexes (by up to 26 kJ/mol, or 39%, in a few tests in MP2).", "thermal_terms": "Ideal gases at 1 bar, of rigid rotors with unscaled harmonic vibrations, each in one conformer. The entropy of modes under about 100 cm⁻¹ is damped by Grimme's formula. All the methods share these terms.", "rates": "Transition-state theory from the free reactants over each saddle, with Eckart's tunnelling. That is in series with their meeting, as hard spheres 5 Å across, and with the products' parting, by detailed balance with such a meeting (or for a single product, with its falling apart at kT/h). They're forward rates, in the limit of high pressure, with any complex in a steady state. An error of 10 kJ/mol changes one eightfold at 300 °C. The shared entropies' error can be tenfold too, and isn't in the spread."}, "known_errors": ["Against measurements on small molecules, ωB97M-V missed three of our five marks. Its reaction enthalpies are off by 7 kJ/mol on average (8%) in 27 cases with no transition metal, which passed, and by 20 (24%) in 14 with one, which missed. Its 16 rates of abstraction are off threefold on average, which passed. Its 12 other rates are off twentyfold, and their changes between like cases by 106%, which missed. The worst are its only two of transition metals: Ti(NMe2)4 with NH3 is ten million times too slow, for no known reason, and Fe(CO)4 with H2, which changes spin, 20,000 times too fast. Its 20 activation energies are off by 7 kJ/mol (42%), which missed. In that order CCSD(T), which lacks that Ti case, is off by 6%, 16%, elevenfold, eightfold and 21%. Four more cases have no calculated rate. Nearly all the rates are of silanes and germanes, and none is of Mo, W, Ru, Rh or Ir, nor of an exchange between centres, a silylation, an addition to an oxo or a transfer of O.", "In 47 random cases with a rate, most of them small, a separate search from other random starts gave one over ten times higher in 1 (2%), by 300,000 times, and over ten times lower in 2.", "DFT refines only the potential's lowest saddle for a stage, unless that fails. "], "molecules": {"TaBr3F2": {"spin": "singlet", "reacting_bonds": ["Ta–Br 2.42 Å, order 1.19"], "charges_e": ["Ta +0.65"], "dipole_D": 0.01, "symmetry_number": 6}, "HF": {"spin": "singlet", "reacting_bonds": ["H–F 0.93 Å, order 0.97"], "dipole_D": 1.9, "symmetry_number": 1}, "TaBr2F3": {"spin": "singlet", "reacting_bonds": ["Ta–F 1.88 Å, order 1.05"], "charges_e": ["Ta +0.77"], "dipole_D": 0.72, "symmetry_number": 2}, "HBr": {"spin": "singlet", "reacting_bonds": ["H–Br 1.42 Å, order 0.99"], "dipole_D": 0.95, "symmetry_number": 1}}, "reaction_enthalpy_at_298_K_kJ_mol": {"ωB97M-V": -34.9, "PW6B95-D3(BJ)": -25.5, "PBE0-D3(BJ)": -23.8, "r²SCAN-D4": -34.6, "CCSD(T)": -26.1, "range": "11.1 kJ/mol, 38% of their mean size", "signs": "agree"}, "of_which_zero_point_kJ_mol": -4.7, "reaction_entropy_at_298_K_J_mol_K": 15.4, "ωB97M-V_reaction_free_energy_at_1_bar_kJ_mol": {"100 °C": -40.8, "200 °C": -42.5, "300 °C": -44.2, "400 °C": -45.9}, "paths": [{"whole_spin": "singlet", "tries": 192, "path": "The lowest found. A lower one may exist.", "stages": [{"saddle_between": "the reactants' complex and the products' complex, by descents in DFT", "imaginary_mode_cm-1": "698i", "enthalpy_over_the_free_reactants_at_298_K_kJ_mol": {"ωB97M-V": -9.7, "PW6B95-D3(BJ)": -3.2, "PBE0-D3(BJ)": -7.7, "r²SCAN-D4": -22.2, "CCSD(T)": -6.6, "range": "19.0 kJ/mol, 192% of their mean size", "signs": "agree"}, "of_which_zero_point_kJ_mol": -4.8, "entropy_at_298_K_J_mol_K": -138.9, "parting": ["Ta–Br 2.75 Å, order 0.51", "H–F 1.24 Å, order 0.34"], "forming": ["Ta–F 2.07 Å, order 0.58", "H–Br 1.63 Å, order 0.59"], "charge_on_the_first_reactants_atoms_e": 0.03, "structure_Å": "Ta 0.00 0.00 0.00; Br -2.33 -0.62 0.08; Br 1.13 -1.97 0.79; Br -0.66 2.49 -0.95; F 0.21 -0.41 -1.81; F -0.01 0.86 1.66; F 1.66 1.19 -0.33; H 0.90 2.10 -0.71"}], "lowest_complexes_found": [{"what": "the reactants' complex", "enthalpy_over_the_free_reactants_at_298_K_kJ_mol": {"ωB97M-V": -30.0, "PW6B95-D3(BJ)": -25.9, "PBE0-D3(BJ)": -24.7, "r²SCAN-D4": -32.2, "range": "7.5 kJ/mol, 27% of their mean size", "signs": "agree"}, "entropy_at_298_K_J_mol_K": -120.8, "parting": ["Ta–Br 2.52 Å, order 0.92", "H–F 0.95 Å, order 0.88"], "forming": ["Ta–F 2.40 Å, order 0.24", "H–Br 2.40 Å, order 0.07"], "charge_on_the_first_reactants_atoms_e": -0.13}]}], "rates": {"°C": [100, 200, 300, 400], "log10_rate_constant_cm3_per_molecule_and_s": {"ωB97M-V": [-12.3, -12.4, -12.5, -12.5], "PW6B95-D3(BJ)": [-13.2, -13.1, -13.0, -13.0], "PBE0-D3(BJ)": [-12.6, -12.6, -12.7, -12.6], "r²SCAN-D4": [-10.6, -11.1, -11.3, -11.5], "CCSD(T)": [-12.7, -12.8, -12.8, -12.7], "range": [2.6, 2.0, 1.7, 1.5]}, "ωB97M-V_log10_chance_per_collision": [-3.0, -3.2, -3.3, -3.3], "ωB97M-V_limited_at_300_°C_by": "a saddle", "ωB97M-V_tunnelling_factor_at_the_highest_saddle": [1.0, 1.0, 1.0, 1.0]}, "run_times": ["search over shapes, conformers and spins, with the learned potential OrbMol-v2, 4 runs (2 to 6 atoms): 12 to 18 s each on 4 vCPUs (AMD EPYC, Intel Xeon).", "ωB97X-D3(BJ) relaxations and vibrations, and single points in four functionals, in PySCF, 2 runs (6 atoms): 1,041 to 1,375 s each on 8 vCPUs (AMD EPYC, Intel Xeon).", "ωB97X-D3(BJ) relaxations and vibrations, and single points in four functionals, in PySCF, 2 runs (2 atoms): 10 s each on 4 vCPUs (AMD EPYC).", "search for a reaction's path, with the learned potential OrbMol-v2, 2 runs (8 atoms): 164 to 174 s each on 16 vCPUs (AMD EPYC, Intel Xeon).", "ωB97X-D3(BJ) saddle search and vibrations, and single points in four functionals, in PySCF (8 atoms): 4,044 s on 8 vCPUs (AMD EPYC).", "ωB97X-D3(BJ) relaxation of a complex, its vibrations, and single points in four functionals, in PySCF (8 atoms): 1,925 s on 8 vCPUs (AMD EPYC).", "CCSD(T) in a triple-zeta basis, and MP2 in that and a quadruple-zeta one, in PySCF (8 atoms): 2,687 s on 32 vCPUs (AMD EPYC).", "CCSD(T) in a triple-zeta basis, and MP2 in that and a quadruple-zeta one, in PySCF, 2 runs (6 atoms): 1,457 to 1,778 s each on 16 vCPUs (Intel Xeon).", "CCSD(T) in a triple-zeta basis, and MP2 in that and a quadruple-zeta one, in PySCF, 2 runs (2 atoms): 4 to 6 s each on 4 vCPUs (AMD EPYC)."]}